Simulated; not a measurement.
{"subject": "Diffusion of the Al vacancy along the coincidence interface of Al3Sc(111) with Ti(0001)", "series": ["Vacancies, alone or with a guest, diffusing along the coincidence interface of Al3Sc(111) with Ti(0001), in which the moving element changes", "Diffusion of the Al vacancy along interfaces of Al3Sc (L12), in which the liner or cap changes"], "method": "Plane-wave PAW r²SCAN, at a cutoff of 360 eV, with no spin–orbit coupling, zero-point energy, tunnelling or entropy. The periodic cell has 120 sites and one defect, 10.0 Å from its images. Its size is fixed, as are the atoms at its second interface, 14.2 Å away through the Al3Sc and 9.4 Å on the other side. The perfect crystal's cell has 108 sites, and meshes that are about as dense. A learned potential proposed the defect's forms and the hops between them, some of several atoms at once, from 4.5 Å into the Al3Sc, where heights are negative, to 1.0 Å beyond the interface. An optimiser of ours then relaxed on r²SCAN's forces the forms that might be lowest, and the forms and saddles of the lowest routes, aiming at 0.03 eV/Å, on 4 k-points and with a Gaussian smearing of 0.25 eV. Those runs had no spin. Each relaxed hop was traced from end to end, in steps that move no atom by more than about 1 Å, so a short one may have no points but its ends and its top. No frequencies were calculated. Each energy is a single point on 27 k-points, with a search for lower electronic states, extrapolated from a smearing of 0.15 eV. There the program solves a few k-points and interpolates to the rest, and the search's trials take a coarser mesh. The other methods are such single points on r²SCAN's deciding structures, on 27 k-points, scaled to their own volume of Al3Sc: PBEsol (330 eV, lengths × 0.9961) and RPBE (330 eV, lengths × 1.0128). Lengths, charges and moments are r²SCAN's. A route is a chain of hops that carries the defect on without end, at least partly along the named direction, and its migration barrier is its highest point over that defect's lowest form. Either element could hop into the vacancy, making antisites near it (up to three in the search's starts), so the defect is any such group that lacks one Al atom, and it travels whole. Routes that need a second vacancy are left out. The clean interface has the crystal's composition, and a strongly bound defect may mean that a real one doesn't. Each migration barrier counts from the lowest state in its own cell, so where the interface binds the mover it can have a higher one than the crystal and still carry more.", "known_errors": "In random cases without a gap, a second search, twice as hard and on another potential, changed the easiest direction's value by 0.03 eV on average (2% of the mean value), and by over 0.1 eV in 4 of 32, and the other direction's by 0.02 eV on average (1% of the mean value), and by over 0.1 eV in 3 of 32. In tests, mostly of metals' grain boundaries, a new search in a cell of about twice the area changed the easiest direction's value by 0.15 eV on average (8% of the mean value), and by over 0.1 eV in 7 of 12, and the other direction's by 0.13 eV on average (6% of the mean value), and by over 0.1 eV in 3 of 11. One ordered boundary or interface at 0 K isn't a real one, which is more disordered and has many routes. ", "lab_check": "This sort missed its lab check, of activation energies along wires' interfaces. Differences between liners or caps were off by 0.39 eV, or 128% of their measured size. Real liners and caps are often amorphous, and ours are crystals.", "clean_interface": {"method": "r²SCAN", "surface_cells_of_wire_and_partner": [1, 4], "angle_between_their_shortest_lattice_vectors_deg": 0.0, "wire_strain_percent": 0, "partner_principal_strains_percent": [-1.6, -1.6], "wire_thickness_A": 14.2, "partner_thickness_A": 9.5, "wire_atoms_in_a_full_layer": 12, "wire_atoms_added_at_the_interface": 0, "wires_outer_layers": [{"atoms": 12, "spacing_from_the_partners_first_layer_A": 2.37}], "pairs_across_the_interface": {"Al-Ti": {"shortest_A": 2.79, "within_3.37_A": {"pairs_per_nm2": 31.1, "mean_A": 2.86}}, "Sc-Ti": {"shortest_A": 3.02, "within_3.96_A": {"pairs_per_nm2": 10.4, "mean_A": 3.02}}}, "work_of_separation_J_m2": 3.39, "work_of_parting_one_layer_within_the_wire_J_m2": 2.6, "found_by": "learned potentials' searches over translations and the number of the wire's formula units, with the lowest forms relaxed in r²SCAN. The orientation and termination were chosen, and the interface was kept sharp."}, "in_the_perfect_crystal": [{"defect": "the Al vacancy", "searched": {"PET-MAD": {"starts": 78, "forms": 46, "paths": 24}, "r²SCAN": {"forms": 7, "paths": 1}}, "forms": [{"form": "A", "emptiest_Al_site_before_it_was_emptied": {"neighbours_A": {"Sc": [2.89, 2.89, 2.89, 2.89], "Al": [2.89, 2.89, 2.89, 2.89, 2.89, 2.89, 2.89, 2.89]}, "next_atom_beyond_those_A": 4.09, "Voronoi_volume_A3": 17.1}, "nearest_atom_to_that_site_now_A": 2.86, "over_the_lowest_form_eV": {"r²SCAN": 0.0}}, {"form": "B", "antisites": ["Sc on Al, 2.9 Å from the empty site"], "element_of_the_empty_site": "Sc", "emptiest_Sc_site_before_it_was_emptied": {"neighbours_A": {"Al": [2.89, 2.89, 2.89, 2.89, 2.89, 2.89, 2.89, 2.89, 2.89, 2.89, 2.89, 2.89]}, "next_atom_beyond_those_A": 4.09, "Voronoi_volume_A3": 17.1}, "nearest_atom_to_that_site_now_A": 2.6, "over_the_lowest_form_eV": {"r²SCAN": 1.49}}, {"form": "C", "antisites": ["Sc on Al, 5.0 Å from the empty site"], "element_of_the_empty_site": "Sc", "emptiest_Sc_site_before_it_was_emptied": {"neighbours_A": {"Al": [2.89, 2.89, 2.89, 2.89, 2.89, 2.89, 2.89, 2.89, 2.89, 2.89, 2.89, 2.89]}, "next_atom_beyond_those_A": 4.09, "Voronoi_volume_A3": 17.1}, "nearest_atom_to_that_site_now_A": 2.81, "over_the_lowest_form_eV": {"r²SCAN": 1.73}}, {"form": "D", "antisites": ["Al on Sc, 2.9 Å from the empty site", "Sc on Al, 5.8 Å from the empty site"], "element_of_the_empty_site": "Al", "emptiest_Al_site_before_it_was_emptied": {"neighbours_A": {"Sc": [2.89, 2.89, 2.89, 2.89], "Al": [2.89, 2.89, 2.89, 2.89, 2.89, 2.89, 2.89, 2.89]}, "next_atom_beyond_those_A": 4.09, "Voronoi_volume_A3": 17.1}, "nearest_atom_to_that_site_now_A": 2.59, "over_the_lowest_form_eV": {"r²SCAN": 2.68}}, {"form": "E", "antisites": ["Al on Sc, 2.9 Å from the empty site", "Sc on Al, 2.9 Å from the empty site"], "element_of_the_empty_site": "Al", "emptiest_Al_site_before_it_was_emptied": {"neighbours_A": {"Sc": [2.89, 2.89, 2.89, 2.89], "Al": [2.89, 2.89, 2.89, 2.89, 2.89, 2.89, 2.89, 2.89]}, "next_atom_beyond_those_A": 4.09, "Voronoi_volume_A3": 17.1}, "nearest_atom_to_that_site_now_A": 2.3, "over_the_lowest_form_eV": {"r²SCAN": 2.73}}, {"form": "F", "antisites": ["Al on Sc, 2.9 Å from the empty site", "Sc on Al, 4.1 Å from the empty site"], "element_of_the_empty_site": "Al", "emptiest_Al_site_before_it_was_emptied": {"neighbours_A": {"Sc": [2.89, 2.89, 2.89, 2.89], "Al": [2.89, 2.89, 2.89, 2.89, 2.89, 2.89, 2.89, 2.89]}, "next_atom_beyond_those_A": 4.09, "Voronoi_volume_A3": 17.1}, "nearest_atom_to_that_site_now_A": 2.45, "over_the_lowest_form_eV": {"r²SCAN": 2.78}}, {"form": "G", "antisites": ["Al on Sc, 2.9 Å from the empty site", "Sc on Al, 5.0 Å from the empty site"], "element_of_the_empty_site": "Al", "emptiest_Al_site_before_it_was_emptied": {"neighbours_A": {"Sc": [2.89, 2.89, 2.89, 2.89], "Al": [2.89, 2.89, 2.89, 2.89, 2.89, 2.89, 2.89, 2.89]}, "next_atom_beyond_those_A": 4.09, "Voronoi_volume_A3": 17.1}, "nearest_atom_to_that_site_now_A": 2.51, "over_the_lowest_form_eV": {"r²SCAN": 2.91}}], "main_hops": [{"hop": 1, "between_forms": ["A", "A"], "atoms_that_move_A": [["Al", 2.83]], "Al_at_the_top": {"neighbours_A": {"Al": [2.54, 2.54, 2.95, 2.95], "Sc": [2.77, 2.77]}, "next_atom_beyond_those_A": 3.44, "Voronoi_volume_A3": 21.6, "Bader_charge_e": -0.72}, "top_over_its_two_ends_eV": {"r²SCAN": [1.05, 1.05]}, "top_over_the_lowest_form_eV": {"r²SCAN": 1.05}}], "lowest_route_in_any_direction": {"hops_in_a_repeat": 2, "repeat_A": 4.09, "highest_hop": 1, "migration_barrier_eV": {"r²SCAN": 1.05, "PBEsol": 0.99, "RPBE": 0.91}}}], "at_the_interface": [{"defect": "the Al vacancy", "searched": {"PET-MAD": {"starts": 789, "forms": 254, "paths": 32}, "r²SCAN": {"forms": 8, "paths": 3}}, "forms": [{"form": "A", "emptiest_Al_site_before_it_was_emptied": {"height_A": -3.56, "neighbours_A": {"Sc": [2.84, 2.88, 2.89, 2.89], "Al": [2.85, 2.85, 2.9, 2.9, 2.92, 2.92, 2.93, 2.93]}, "next_atom_beyond_those_A": 4.05, "Voronoi_volume_A3": 17.1}, "nearest_atom_to_that_site_now_A": 2.76, "over_the_lowest_form_eV": {"r²SCAN": 0.0}}, {"form": "B", "emptiest_Al_site_before_it_was_emptied": {"height_A": -3.56, "neighbours_A": {"Sc": [2.84, 2.88, 2.89, 2.89], "Al": [2.85, 2.85, 2.9, 2.9, 2.92, 2.92, 2.93, 2.93]}, "next_atom_beyond_those_A": 4.05, "Voronoi_volume_A3": 17.1}, "nearest_atom_to_that_site_now_A": 2.76, "over_the_lowest_form_eV": {"r²SCAN": 0.0}}, {"form": "C", "emptiest_Al_site_before_it_was_emptied": {"height_A": -1.16, "neighbours_A": {"Ti": [2.79, 2.9, 2.9], "Al": [2.8, 2.8, 2.9, 2.9, 2.98, 2.98], "Sc": [2.89, 2.89, 2.97]}, "next_atom_beyond_those_A": 4.05, "Voronoi_volume_A3": 17.1}, "nearest_atom_to_that_site_now_A": 2.76, "over_the_lowest_form_eV": {"r²SCAN": 0.37}}, {"form": "D", "antisites": ["Sc on Al, 2.8 Å from the empty site"], "element_of_the_empty_site": "Sc", "emptiest_Sc_site_before_it_was_emptied": {"height_A": -1.27, "neighbours_A": {"Al": [2.84, 2.84, 2.84, 2.89, 2.89, 2.89, 2.89, 2.89, 2.89], "Ti": [3.02, 3.02, 3.02]}, "next_atom_beyond_those_A": 4.06, "Voronoi_volume_A3": 17.4}, "nearest_atom_to_that_site_now_A": 2.47, "over_the_lowest_form_eV": {"r²SCAN": 1.08}}, {"form": "E", "antisites": ["Al on Sc, 2.8 Å from the empty site", "Sc on Al, 2.9 Å from the empty site"], "element_of_the_empty_site": "Al", "emptiest_Al_site_before_it_was_emptied": {"height_A": -3.56, "neighbours_A": {"Sc": [2.84, 2.88, 2.89, 2.89], "Al": [2.85, 2.85, 2.9, 2.9, 2.92, 2.92, 2.93, 2.93]}, "next_atom_beyond_those_A": 4.05, "Voronoi_volume_A3": 17.1}, "nearest_atom_to_that_site_now_A": 2.46, "over_the_lowest_form_eV": {"r²SCAN": 1.2}}, {"form": "F", "antisites": ["Al on Sc, 2.8 Å from the empty site", "Sc on Al, 2.9 Å from the empty site"], "element_of_the_empty_site": "Al", "emptiest_Al_site_before_it_was_emptied": {"height_A": -3.56, "neighbours_A": {"Sc": [2.84, 2.88, 2.89, 2.89], "Al": [2.85, 2.85, 2.9, 2.9, 2.92, 2.92, 2.93, 2.93]}, "next_atom_beyond_those_A": 4.05, "Voronoi_volume_A3": 17.1}, "nearest_atom_to_that_site_now_A": 2.46, "over_the_lowest_form_eV": {"r²SCAN": 1.2}}], "main_hops": [{"hop": 1, "between_forms": ["B", "A"], "atoms_that_move_A": [["Al", 2.79]], "Al_at_the_top": {"height_A": -3.25, "neighbours_A": {"Al": [2.52, 2.53, 2.9, 2.9], "Sc": [2.8, 2.8]}, "next_atom_beyond_those_A": 3.54, "Voronoi_volume_A3": 21.5}, "top_over_its_two_ends_eV": {"r²SCAN": [0.81, 0.81]}, "top_over_the_lowest_form_eV": {"r²SCAN": 0.81}}, {"hop": 2, "between_forms": ["B", "A"], "atoms_that_move_A": [["Al", 2.91]], "Al_at_the_top": {"height_A": -3.93, "neighbours_A": {"Al": [2.53, 2.55, 2.88, 2.88], "Sc": [2.74, 2.8]}, "next_atom_beyond_those_A": 3.6, "Voronoi_volume_A3": 21.6}, "top_over_its_two_ends_eV": {"r²SCAN": [1.13, 1.14]}, "top_over_the_lowest_form_eV": {"r²SCAN": 1.14}}], "lowest_route_along_[10-1]": {"hops_in_a_repeat": 2, "repeat_A": {"[10-1]": 5.78, "[-12-1]": 0.0}, "highest_hop": 2, "migration_barrier_eV": {"r²SCAN": 1.14, "PBEsol": 1.07, "RPBE": 0.98}}, "lowest_route_along_[-12-1]": {"hops_in_a_repeat": 2, "repeat_A": {"[10-1]": 2.89, "[-12-1]": 5.0}, "highest_hop": 2, "migration_barrier_eV": {"r²SCAN": 1.14, "PBEsol": 1.07, "RPBE": 0.98}}}], "result": {"in the perfect crystal": {"migration_barrier_eV": {"r²SCAN": 1.05, "PBEsol": 0.99, "RPBE": 0.91}}, "along [10-1]": {"migration_barrier_eV": {"r²SCAN": 1.14, "PBEsol": 1.07, "RPBE": 0.98}}, "along [-12-1]": {"migration_barrier_eV": {"r²SCAN": 1.14, "PBEsol": 1.07, "RPBE": 0.98}}, "segregation_energy_eV_negative_if_bound": {"r²SCAN": 0.27, "PBEsol": 0.28, "RPBE": 0.28}, "easiest_top_over_the_lowest_state_in_the_perfect_crystal_eV": {"r²SCAN": 1.41, "PBEsol": 1.34, "RPBE": 1.26}, "easiest_direction_less_the_perfect_crystal_eV": {"r²SCAN": 0.08, "PBEsol": 0.08, "RPBE": 0.08}, "agreement": "The methods agree on the sign. In r²SCAN, PBEsol and RPBE the migration barrier is higher along the interface. They span 0.00 eV, or 0% of the largest.", "with_the_segregation_energy_counted": {"about": "That difference plus the segregation energy is the change in the activation energy of the flux that this defect carries, while it's dilute and in equilibrium with the perfect crystal. A strongly bound one soon fills its sites, and then gains less. Another defect may carry more.", "easiest_direction_less_the_perfect_crystal_eV": {"r²SCAN": 0.35, "PBEsol": 0.35, "RPBE": 0.35}, "agreement": "The methods agree on the sign. In r²SCAN, PBEsol and RPBE that flux has a higher activation energy along the interface. They span 0.00 eV, or 0% of the largest."}, "log10_rates": {"about": "The common logarithm of (kT/h) exp(−E/kT), per second, with that migration barrier as E. The prefactor is assumed, and entropies and correlation are left out, so it may be off by a few powers of ten. It's for a defect that is already there.", "at_100_C": {"easiest direction": {"r²SCAN": -2.5, "PBEsol": -1.6, "RPBE": -0.3, "spread": 2.2}, "perfect crystal": {"r²SCAN": -1.3, "PBEsol": -0.5, "RPBE": 0.6, "spread": 1.9}}, "at_400_C": {"easiest direction": {"r²SCAN": 4.6, "PBEsol": 5.1, "RPBE": 5.8, "spread": 1.2}, "perfect crystal": {"r²SCAN": 5.3, "PBEsol": 5.7, "RPBE": 6.3, "spread": 1.0}}}}, "structures": {"of": "the Al vacancy, at the interface, relaxed in r²SCAN", "cell_A": [[8.6688, 5.0049, 0.0], [-8.6688, 5.0049, 0.0], [-2.8896, 1.6683, 23.6332]], "interface_at_z_A": 11.82, "symbols": "Sc Ti Ti Ti Ti Sc Ti Ti Ti Ti Sc Ti Ti Ti Ti Al Al Al Al Al Al Al Al Al Sc Sc Sc Sc Sc Ti Ti Ti Ti Ti Ti Ti Ti Ti Ti Ti Ti Sc Sc Sc Sc Sc Ti Ti Ti Ti Ti Ti Ti Ti Ti Ti Ti Ti Sc Sc Sc Sc Sc Ti Ti Ti Ti Ti Ti Ti Ti Ti Ti Ti Ti Al Al Al Al Al Al Al Al Al Al Al Al Al Al Al Al Al Al Al Al Al Al Al Al Al Al Al Al Al Al Al Al Al Al Al Al Al Al Al Al Al Al Al Al", "lowest_form_A": [[-1.45, 5.85, 22.47], [2.9, 1.69, 19.96], [-1.45, 4.17, 19.96], [-0.02, 1.69, 19.96], [1.44, 4.18, 20.17], [-4.34, 10.86, 22.47], [0.01, 6.69, 19.96], [-4.34, 9.17, 19.96], [-2.91, 6.69, 19.96], [-1.45, 9.19, 20.17], [1.44, 10.86, 22.47], [5.79, 6.69, 19.96], [1.44, 9.17, 19.96], [2.87, 6.69, 19.96], [4.33, 9.19, 20.17], [-2.85, 3.32, 22.36], [-4.34, 5.9, 22.36], [-0.05, 3.32, 22.36], [-5.74, 8.33, 22.36], [-7.23, 10.91, 22.36], [-2.94, 8.33, 22.36], [0.04, 8.33, 22.36], [-1.45, 10.91, 22.36], [2.84, 8.33, 22.36], [-1.45, 2.51, 1.15], [1.44, 0.84, 3.49], [1.44, 4.18, 5.88], [-1.44, 2.51, 8.25], [1.44, 0.9, 10.48], [0.0, 5.03, 13.07], [-1.46, 2.54, 12.85], [-2.91, 5.03, 13.04], [1.44, 2.53, 13.01], [2.91, 1.71, 15.26], [-1.46, 4.17, 15.27], [-0.03, 1.71, 15.26], [1.44, 4.19, 15.38], [0.02, 5.0, 17.75], [-1.45, 2.52, 17.63], [-2.92, 5.01, 17.74], [1.44, 2.55, 17.74], [-4.34, 7.51, 1.15], [-1.44, 5.84, 3.5], [-1.46, 9.18, 5.89], [-4.34, 7.52, 8.24], [-1.45, 5.86, 10.55], [-2.87, 10.04, 13.04], [-4.33, 7.55, 12.85], [-5.79, 10.03, 13.07], [-1.44, 7.54, 13.05], [0.02, 6.71, 15.28], [-4.33, 9.17, 15.27], [-2.92, 6.71, 15.27], [-1.44, 9.21, 15.37], [-2.87, 10.01, 17.75], [-4.34, 7.52, 17.63], [-5.81, 10.01, 17.75], [-1.45, 7.56, 17.74], [1.44, 7.52, 1.14], [4.33, 5.84, 3.5], [4.35, 9.18, 5.89], [1.44, 7.52, 8.23], [4.34, 5.86, 10.55], [2.89, 10.04, 13.03], [1.44, 7.54, 12.87], [-0.0, 10.04, 13.03], [4.32, 7.54, 13.05], [5.8, 6.71, 15.27], [1.44, 9.18, 15.26], [2.86, 6.71, 15.28], [4.33, 9.21, 15.37], [2.91, 10.01, 17.74], [1.44, 7.52, 17.64], [-0.03, 10.01, 17.74], [4.33, 7.55, 17.74], [-0.02, 5.02, 1.12], [1.44, 2.49, 1.12], [-2.88, 5.02, 1.12], [2.88, 3.34, 3.52], [4.33, 0.85, 3.53], [-0.0, 3.34, 3.52], [0.01, 1.67, 5.9], [-1.42, 4.16, 5.89], [2.87, 1.67, 5.9], [0.04, 4.99, 8.28], [-2.91, 5.01, 8.26], [2.83, 3.41, 10.66], [4.3, 0.83, 10.64], [0.05, 3.4, 10.66], [-2.91, 10.03, 1.12], [-1.45, 7.49, 1.12], [-5.77, 10.03, 1.12], [0.0, 8.34, 3.51], [1.44, 5.85, 3.5], [-2.9, 8.34, 3.52], [-2.9, 6.68, 5.88], [-4.36, 9.16, 5.89], [0.01, 6.68, 5.87], [-2.88, 10.01, 8.26], [-1.44, 7.54, 8.26], [-5.83, 9.99, 8.28], [-0.03, 8.4, 10.66], [1.44, 5.84, 10.68], [-2.84, 8.39, 10.65], [2.87, 10.03, 1.12], [4.33, 7.49, 1.12], [0.01, 10.03, 1.12], [5.78, 8.34, 3.52], [7.22, 5.85, 3.53], [2.88, 8.34, 3.51], [2.88, 6.68, 5.87], [1.44, 9.16, 5.86], [5.79, 6.68, 5.88], [2.9, 10.02, 8.24], [4.32, 7.54, 8.26], [-0.02, 10.02, 8.24], [5.72, 8.39, 10.65], [7.26, 5.83, 10.64], [2.92, 8.4, 10.66]], "top_of_the_easiest_route_A": [[-1.45, 5.85, 22.47], [2.9, 1.69, 19.96], [-1.45, 4.17, 19.96], [-0.02, 1.69, 19.96], [1.44, 4.18, 20.17], [-4.34, 10.86, 22.47], [0.01, 6.69, 19.96], [-4.34, 9.17, 19.96], [-2.91, 6.69, 19.96], [-1.45, 9.19, 20.17], [1.44, 10.86, 22.47], [5.79, 6.69, 19.96], [1.44, 9.17, 19.96], [2.87, 6.69, 19.96], [4.33, 9.19, 20.17], [-2.85, 3.32, 22.36], [-4.34, 5.9, 22.36], [-0.05, 3.32, 22.36], [-5.74, 8.33, 22.36], [-7.23, 10.91, 22.36], [-2.94, 8.33, 22.36], [0.04, 8.33, 22.36], [-1.45, 10.91, 22.36], [2.84, 8.33, 22.36], [-1.45, 2.51, 1.14], [1.45, 0.84, 3.49], [1.42, 4.18, 5.9], [-1.45, 2.48, 8.21], [1.44, 0.88, 10.56], [-0.0, 5.01, 13.03], [-1.45, 2.51, 12.84], [-2.89, 5.01, 13.03], [1.44, 2.54, 13.06], [2.9, 1.71, 15.29], [-1.45, 4.16, 15.26], [-0.03, 1.7, 15.27], [1.44, 4.19, 15.38], [0.02, 5.0, 17.74], [-1.45, 2.52, 17.64], [-2.92, 5.0, 17.74], [1.44, 2.55, 17.75], [-4.34, 7.52, 1.15], [-1.45, 5.84, 3.45], [-1.45, 9.22, 5.89], [-4.3, 7.48, 8.24], [-1.45, 5.89, 10.55], [-2.88, 10.02, 13.06], [-4.34, 7.52, 12.89], [-5.78, 10.03, 13.08], [-1.45, 7.53, 13.08], [0.02, 6.69, 15.28], [-4.33, 9.16, 15.28], [-2.92, 6.69, 15.28], [-1.45, 9.2, 15.38], [-2.87, 10.01, 17.75], [-4.34, 7.52, 17.64], [-5.81, 10.01, 17.75], [-1.45, 7.55, 17.75], [1.44, 7.52, 1.15], [4.32, 5.84, 3.5], [4.35, 9.18, 5.91], [1.4, 7.48, 8.24], [4.34, 5.89, 10.56], [2.89, 10.03, 13.08], [1.45, 7.52, 12.9], [-0.01, 10.02, 13.06], [4.34, 7.55, 13.06], [5.8, 6.7, 15.28], [1.44, 9.16, 15.28], [2.88, 6.71, 15.29], [4.34, 9.2, 15.38], [2.91, 10.01, 17.75], [1.44, 7.52, 17.64], [-0.03, 10.01, 17.75], [4.33, 7.55, 17.75], [-0.02, 5.02, 1.11], [1.45, 2.48, 1.11], [-2.88, 5.02, 1.11], [2.89, 3.34, 3.52], [4.33, 0.85, 3.52], [0.03, 3.34, 3.48], [0.02, 1.67, 5.88], [-1.45, 4.01, 5.68], [2.91, 1.67, 5.89], [1.45, 2.58, 8.28], [-1.44, 5.26, 7.88], [2.87, 3.39, 10.68], [4.33, 0.8, 10.69], [0.02, 3.42, 10.62], [-2.91, 10.03, 1.12], [-1.45, 7.49, 1.11], [-5.77, 10.02, 1.12], [-0.0, 8.35, 3.51], [1.44, 5.85, 3.52], [-2.89, 8.35, 3.51], [-2.88, 6.69, 5.84], [-4.35, 9.16, 5.87], [-0.01, 6.7, 5.84], [-2.93, 10.04, 8.25], [-1.45, 7.76, 8.38], [-5.81, 10.0, 8.28], [-0.03, 8.38, 10.69], [1.44, 5.8, 10.69], [-2.87, 8.38, 10.69], [2.87, 10.02, 1.12], [4.32, 7.48, 1.11], [0.01, 10.03, 1.12], [5.74, 8.34, 3.48], [7.22, 5.86, 3.52], [2.88, 8.34, 3.52], [2.86, 6.67, 5.89], [1.45, 9.16, 5.87], [5.75, 6.67, 5.88], [2.91, 10.0, 8.28], [4.33, 7.58, 8.28], [0.04, 10.04, 8.25], [5.76, 8.42, 10.62], [7.22, 5.81, 10.65], [2.91, 8.39, 10.68]]}, "run_times": ["search for forms and paths on the learned potential PET-MAD (119 atoms): 1,131 s on 16 vCPUs (AMD EPYC).", "r²SCAN relaxations of forms, paths and saddles in the DFT code, 14 runs (107 to 119 atoms): 116 to 506 s each on 8 vCPUs (AMD EPYC, Intel Xeon).", "search for forms and paths on the learned potential PET-MAD, 6 runs (107 to 119 atoms): 2 to 563 s each on 8 vCPUs (AMD EPYC, Intel Xeon).", "r²SCAN single point, with a search for lower electronic states, in the DFT code, 18 runs (107 to 120 atoms): 224 to 3,918 s each on 8 vCPUs (AMD EPYC, Intel Xeon).", "PBEsol stresses of the perfect crystal, for its lattice, in the DFT code (4 atoms): 5 s on 16 vCPUs (AMD EPYC).", "PBEsol single point, with a search for lower electronic states, in the DFT code, 7 runs (107 to 120 atoms): 94 to 417 s each on 8 vCPUs (AMD EPYC).", "RPBE stresses of the perfect crystal, for its lattice, in the DFT code (4 atoms): 5 s on 16 vCPUs (AMD EPYC).", "RPBE single point, with a search for lower electronic states, in the DFT code, 7 runs (107 to 120 atoms): 94 to 503 s each on 8 vCPUs (AMD EPYC, Intel Xeon)."]}